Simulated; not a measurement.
{"material": "P-4m2 AlInAs₂(001) [zincblende (100)] on I4/mmm K₂UO₄(001)", "family": "junctions of semiconductors and insulators", "design": {"substrate": "K2UO4", "film": "AlInAs2", "fit": 1}, "method": "One abrupt interface between two stoichiometric slabs in vacuum, at 0 K, with the film strained to the substrate. Indices are on the axes of each space group's standard setting. Each crystal was relaxed beforehand in r²SCAN+rVV10 in VASP. The learned potential PET-MAD ranked its faces and endings, and with D3 chose the arrangement, and but for magnetic metals and some other magnets set the film's thinning and inner displacements and each slab's far face, which DFT holds as they are. r²SCAN+rVV10 in our DFT code (PAW, 480 eV, dipole correction) relaxed up to 6 Å on each side of the interface, and the same atoms of each slab alone, for up to three pairs of endings. The values are those of the pair with the highest work of separation less the cost of its two cuts, which is the potential's less what the bare slabs gain in DFT. Band edges are those of the unstrained bulk crystals in HSE06, plus any spin–orbit shift from r²SCAN in VASP, lined up by the atoms' potentials in each slab's middle, and followed to the interface along any field there.", "check_against_measurements": {"summary": "The valence offsets were compared with published measurements on 103 pairs, whatever face was measured, and the conduction offsets on 40, many of them derived from measured gaps. They were 0.91 and 0.93 eV off (root mean square). Half of the valence offsets were within 0.38 eV, but 19 missed by over 1 eV, and the worst by 3.9 eV. Sorted afterwards, those with a face that is said to be made neutral by a partly filled plane, or with a warning of a field, did no better than predicting no change, and those with a gap of over 6 eV were about 1.2 eV off. The work and the dipole are unchecked. About a fifth of the library was added after this comparison: most of its magnets, ordered alloys and semimetals, every crystal of over 24 atoms, and those with Pr, Nd or a noble gas.", "properties": {"valence offset": {"bar": "missed, with a mean error in a change of 0.92 eV, against a bar of 0.35 and 1.76 for predicting no change", "least_change_taken_as_resolved": "0.95 eV"}, "conduction offset": {"bar": "missed, with a mean error in a change of 0.70 eV, against a bar of 0.35 and 1.42 for predicting no change", "least_change_taken_as_resolved": "0.95 eV"}}}, "warnings": ["Under this face, AlInAs₂'s ordered cell has planes with unlike shares of In and Al, where a random alloy's are alike. So its bare levels and the values belong to this ordering and ending, and needn't be the alloy's.", "AlInAs₂ is a small ordered cell, which stands for a crystal whose mixed atoms are usually disordered. Its gap and band edges may differ from a random one's by a few tenths of an eV.", "Nothing tests how far the two crystals would react in time, or whether this interface could be grown. Other faces, endings or oxygen contents can give very different values."], "caution": "Some of these results are doubtful; see the notes after them.", "substrate": {"formula": "K2UO4", "space_group": "I4/mmm", "lattice_lengths_A": [4.313, 4.313, 13.158], "face": "(001)", "cells_in_the_ending": 1, "outer_planes_before_relaxing": "KO, UO₂ at 2.0 Å", "on_the_relaxed_bare_face": "each element's outermost atom lies at a depth of 0.0 Å for K, 0.0 Å for O and 2.0 Å for U", "hse06_gap_eV": 3.28, "r2scan_rvv10_gap_without_spin_orbit_coupling_eV": 2.23, "spin_orbit_coupling_included": true, "bare_ionisation_energy_eV": 4.67, "bare_electron_affinity_eV": 1.38}, "film": {"formula": "AlInAs2", "space_group": "P-4m2", "lattice_lengths_A": [4.14, 4.14, 5.898], "face": "(001)", "cells_in_the_ending": 2, "outer_planes_before_relaxing": "In, As₂ at 1.6 Å, Al₂ at 2.9 Å", "on_the_relaxed_bare_face": "each element's outermost atom lies at a depth of 0.0 Å for In, 0.2 Å for As and 1.6 Å for Al", "note": "The lattice lengths are the unstrained crystal's, and the bare levels the strained film's.", "hse06_gap_eV": 1.4, "r2scan_rvv10_gap_without_spin_orbit_coupling_eV": 1.22, "spin_orbit_coupling_included": true, "bare_ionisation_energy_eV": 5.16, "bare_electron_affinity_eV": 3.76}, "fit": "2 cells of AlInAs₂(001) on 2 of K₂UO₄(001), with [110] along [1-10], in 37.2 Å² and 74 atoms; the film is strained by +4.2% and +4.2% in the plane and −4.7% along its normal", "values": {"valence_offset_eV": 2.05, "conduction_offset_eV": 0.16, "work_of_separation_J_per_m2": 0.6, "shortest_distance_across_A": 2.22, "interface_dipole_eV": 2.54, "alignment": "staggered (type II), with the lower conduction edge in K₂UO₄ and the higher valence edge in AlInAs₂"}, "standard_errors": {}, "definitions": {"valence_offset_eV": "The film's valence edge less the substrate's.", "conduction_offset_eV": "The film's conduction edge less the substrate's.", "work_of_separation_J_per_m2": "The energy to part the interface into two relaxed slabs, with the film still strained.", "shortest_distance_across_A": "The shortest distance between an atom of the substrate and one of the film.", "interface_dipole_eV": "How far joining raises the film's levels against the substrate's, from where a common vacuum level puts them."}, "search": ["the learned potential PET-MAD, with D3's dispersion, relaxed 32 placings, and has a work of separation of 0.64 J/m² for this one", "K₂UO₄ ends, before relaxing and in one cell of its face, in KO, UO₂ at 2.0 Å", "AlInAs₂(001) is made neutral by a partly filled outer plane, and ends, before relaxing and in 2 cells of its face, in In, As₂ at 1.6 Å, Al₂ at 2.9 Å", "AlInAs₂'s indices are on its ordered cell's axes, and its (001) is the (100) face of its parent zincblende"], "other_endings": [], "bonding": "shortest distance across 2.22 Å (In–O, the film's atom first); contacts within 1.17 times their covalent radii and 0.7 Å of both atoms' shortest: In–O 2.7 per nm² at 2.22 Å, As–K 10.8 per nm² at 3.53–3.57 Å", "structure": {"cell_A": [[4.313, 4.313, 0.0], [-4.313, 4.313, 0.0], [0.0, 0.0, 53.76]], "symbols": "K O U O O O K K O U O O O K K O U O O O K K O U O O O K K O U O O O K K O U O O O K In As As Al Al As As In In As As Al Al As As In In As As Al Al As As In In As As Al Al As As In", "substrate_atoms": 42, "positions_from_the_learned_potential_A": [[2.15, 2.16, 7.04], [-0.0, 0.01, 7.1], [4.31, 4.32, 9.01], [2.15, 4.31, 9.0], [-0.01, 6.47, 9.01], [-0.0, 0.0, 10.94], [2.16, 2.16, 11.01], [4.31, 4.31, 13.56], [2.16, 2.16, 13.62], [2.16, 2.16, 15.56], [-0.0, 6.47, 15.56], [2.16, 4.31, 15.56], [2.16, 2.16, 17.49], [0.0, 0.0, 17.55], [2.17, 2.2, 20.1], [4.15, 4.33, 20.17], [-4.29, 4.31, 22.07], [-2.1, 4.32, 21.85], [0.01, 2.19, 22.1], [-4.06, 4.3, 23.92], [-2.17, 6.45, 24.15], [2.15, 6.47, 7.04], [-0.0, 4.32, 7.1], [-0.0, 4.32, 9.01], [-2.16, 4.31, 9.0], [-0.01, 2.16, 9.01], [-0.0, 4.32, 10.94], [-2.16, 2.16, 11.01], [-0.0, 4.31, 13.56], [2.16, 6.47, 13.62], [2.16, 6.47, 15.56], [-0.0, 2.16, 15.56], [-2.16, 4.31, 15.56], [2.16, 6.47, 17.49], [0.0, 4.31, 17.55], [2.17, 6.43, 20.1], [0.22, 4.3, 20.15], [0.02, 4.31, 22.08], [2.14, 4.31, 22.32], [0.01, 6.44, 22.08], [-0.19, 4.33, 24.13], [-2.16, 2.18, 24.15], [4.29, 4.32, 46.72], [1.81, 4.33, 46.56], [-1.86, 4.33, 46.57], [2.13, 6.49, 45.2], [2.13, 2.18, 45.2], [-0.03, 2.16, 43.9], [-0.03, 6.5, 43.9], [4.29, 4.33, 42.36], [-0.03, 4.33, 42.36], [2.13, 4.33, 40.83], [-2.18, 4.33, 40.83], [2.13, 6.48, 39.55], [2.13, 2.17, 39.55], [-0.03, 2.17, 38.27], [-0.03, 6.48, 38.27], [4.29, 4.33, 36.74], [-0.03, 4.33, 36.74], [2.13, 4.33, 35.21], [-2.18, 4.33, 35.21], [2.13, 6.48, 33.93], [2.13, 2.17, 33.93], [-0.03, 2.17, 32.65], [-0.03, 6.48, 32.65], [4.29, 4.33, 31.12], [-0.03, 4.33, 31.12], [2.12, 4.33, 29.6], [-2.18, 4.32, 29.6], [2.13, 6.48, 28.3], [2.13, 2.17, 28.31], [-0.03, 1.88, 26.96], [-0.03, 6.77, 26.96], [-0.05, 4.33, 26.29]], "relaxed_positions_A": [[2.15, 2.16, 7.04], [-0.0, 0.01, 7.1], [4.31, 4.32, 9.01], [2.15, 4.31, 9.0], [-0.01, 6.47, 9.01], [-0.0, 0.0, 10.94], [2.16, 2.16, 11.01], [4.31, 4.31, 13.56], [2.16, 2.16, 13.62], [2.16, 2.16, 15.56], [0.0, 6.47, 15.56], [2.16, 4.31, 15.56], [2.16, 2.16, 17.49], [0.0, 0.0, 17.55], [2.17, 2.21, 20.13], [4.16, 4.32, 20.19], [-4.29, 4.32, 22.09], [-2.1, 4.32, 21.92], [0.01, 2.19, 22.12], [-4.1, 4.31, 23.94], [-2.17, 6.45, 24.2], [2.15, 6.47, 7.04], [-0.0, 4.32, 7.1], [-0.0, 4.32, 9.01], [-2.16, 4.31, 9.0], [-0.01, 2.16, 9.01], [-0.0, 4.32, 10.94], [-2.16, 2.16, 11.01], [0.0, 4.31, 13.56], [2.16, 6.47, 13.62], [2.16, 6.47, 15.56], [0.0, 2.16, 15.56], [-2.16, 4.31, 15.56], [2.16, 6.47, 17.49], [0.0, 4.31, 17.55], [2.17, 6.43, 20.13], [0.19, 4.31, 20.19], [0.01, 4.32, 22.13], [2.14, 4.31, 22.31], [0.01, 6.44, 22.11], [-0.17, 4.32, 24.15], [-2.16, 2.18, 24.2], [4.28, 4.32, 46.77], [1.8, 4.33, 46.62], [-1.87, 4.33, 46.62], [2.12, 6.48, 45.25], [2.12, 2.17, 45.25], [-0.04, 2.15, 43.95], [-0.04, 6.49, 43.95], [4.28, 4.32, 42.42], [-0.04, 4.32, 42.42], [2.12, 4.32, 40.89], [-2.19, 4.32, 40.89], [2.12, 6.48, 39.61], [2.12, 2.17, 39.61], [-0.04, 2.17, 38.32], [-0.04, 6.48, 38.32], [4.28, 4.32, 36.79], [-0.04, 4.32, 36.79], [2.12, 4.32, 35.27], [-2.19, 4.32, 35.27], [2.12, 6.48, 33.98], [2.12, 2.17, 33.98], [-0.04, 2.17, 32.7], [-0.04, 6.48, 32.7], [4.28, 4.32, 31.17], [-0.04, 4.32, 31.17], [2.12, 4.32, 29.65], [-2.19, 4.32, 29.65], [2.12, 6.48, 28.36], [2.12, 2.16, 28.36], [-0.04, 1.87, 27.0], [-0.04, 6.77, 27.0], [-0.06, 4.32, 26.37]], "largest_force_eV_per_A": 0.029}, "notes_on_the_results": {"warnings": ["AlInAs₂'s bare levels, and so the dipole, are those of its partly filled plane, and may be far from a real surface's. So may the line-up, where the crystals hardly bond.", "Alone, the slab of AlInAs₂ has rearranged, moving an atom of In by 1.2 Å, much as in the joined cell. Its bare levels are that slab's, and the work is measured against it."]}, "run_times": ["structure search with the learned potential PET-MAD and D3 (74 atoms): 125 s on 16 vCPUs (AMD EPYC).", "r²SCAN+rVV10 potentials and edges of a bulk crystal in our DFT code (7 atoms): 7 s on 16 vCPUs (AMD EPYC).", "HSE06 band edges of a bulk crystal in our DFT code (7 atoms): 39 s on 16 vCPUs (AMD EPYC).", "r²SCAN+rVV10 potentials and edges of a bulk crystal in our DFT code (4 atoms): 4 s on 16 vCPUs (AMD EPYC).", "HSE06 band edges of a bulk crystal in our DFT code (4 atoms): 7 s on 16 vCPUs (AMD EPYC).", "r²SCAN+rVV10 relaxation of a slab in our DFT code, 2 runs (42 to 74 atoms): 156 to 1,929 s each on 16 vCPUs (Intel Xeon).", "r²SCAN+rVV10 single point of a slab in our DFT code, 2 runs (42 to 74 atoms): 149 to 436 s each on 16 vCPUs (Intel Xeon).", "r²SCAN+rVV10 relaxation of a slab in our DFT code (32 atoms): 53 s on 16 vCPUs (Intel Xeon).", "r²SCAN+rVV10 single point of a slab in our DFT code (32 atoms): 21 s on 16 vCPUs (Intel Xeon)."]}